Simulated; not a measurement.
{"material": "Pnma SrSnO₃(010) on P4/nmm Bi₂OS₂(001)", "family": "junctions of semiconductors and insulators", "design": {"substrate": "Bi2OS2", "film": "SrSnO3", "fit": 1}, "method": "One abrupt interface between two stoichiometric slabs in vacuum, at 0 K, with the film strained to the substrate. Indices are on the axes of each space group's standard setting. Each crystal was relaxed beforehand in r²SCAN+rVV10 in VASP. The learned potential PET-MAD ranked its faces and endings, and with D3 chose the arrangement, and but for magnetic metals and some other magnets set the film's thinning and inner displacements and each slab's far face, which DFT holds as they are. r²SCAN+rVV10 in our DFT code (PAW, 480 eV, dipole correction) relaxed up to 6 Å on each side of the interface, and the same atoms of each slab alone, for up to three pairs of endings. The values are those of the pair with the highest work of separation less the cost of its two cuts, which is the potential's less what the bare slabs gain in DFT. Band edges are those of the unstrained bulk crystals in HSE06, plus any spin–orbit shift, lined up by the atoms' potentials in each slab's middle, and followed to the interface along any field there. The spin–orbit shifts of Bi₂OS₂ are HSE06's own, on that build. They're how far the whole zone's edges move, against the mean potential, when the coupling is turned on. The spin–orbit shifts of SrSnO₃ are from r²SCAN in VASP.", "check_against_measurements": {"summary": "The valence offsets were compared with published measurements on 103 pairs, whatever face was measured, and the conduction offsets on 40, many of them derived from measured gaps. They were 0.91 and 0.93 eV off (root mean square). Half of the valence offsets were within 0.38 eV, but 19 missed by over 1 eV, and the worst by 3.9 eV. Sorted afterwards, those with a face that is said to be made neutral by a partly filled plane, or with a warning of a field, did no better than predicting no change, and those with a gap of over 6 eV were about 1.2 eV off. The work and the dipole are unchecked. About a fifth of the library was added after this comparison: most of its magnets, ordered alloys and semimetals, every crystal of over 24 atoms, and those with Pr, Nd or a noble gas.", "properties": {"valence offset": {"bar": "missed, with a mean error in a change of 0.92 eV, against a bar of 0.35 and 1.76 for predicting no change", "least_change_taken_as_resolved": "0.95 eV"}, "conduction offset": {"bar": "missed, with a mean error in a change of 0.70 eV, against a bar of 0.35 and 1.42 for predicting no change", "least_change_taken_as_resolved": "0.95 eV"}}}, "warnings": ["Nothing tests how far the two crystals would react in time, or whether this interface could be grown. Other faces, endings or oxygen contents can give very different values."], "caution": "Some of these results are doubtful; see the notes after them.", "substrate": {"formula": "Bi2OS2", "space_group": "P4/nmm", "lattice_lengths_A": [3.951, 3.951, 13.92], "face": "(001)", "cells_in_the_ending": 1, "outer_planes_before_relaxing": "S, Bi at 0.4 Å, S at 2.9 Å", "on_the_relaxed_bare_face": "each element's outermost atom lies at a depth of 0.0 Å for S, 0.4 Å for Bi and 5.4 Å for O", "hse06_gap_eV": 0.66, "r2scan_rvv10_gap_without_spin_orbit_coupling_eV": 1.16, "spin_orbit_coupling_included": true, "bare_ionisation_energy_eV": 5.43, "bare_electron_affinity_eV": 4.76}, "film": {"formula": "SrSnO3", "space_group": "Pnma", "lattice_lengths_A": [5.719, 8.081, 5.718], "face": "(010)", "cells_in_the_ending": 1, "outer_planes_before_relaxing": "Sn₂O₂, O₂ at 0.6 Å, Sr₂O₂ at 2.3 Å", "on_the_relaxed_bare_face": "each element's outermost atom lies at a depth of 0.0 Å for O, 0.3 Å for Sn and 2.3 Å for Sr", "note": "The lattice lengths are the unstrained crystal's, and the bare levels the strained film's.", "hse06_gap_eV": 3.57, "r2scan_rvv10_gap_without_spin_orbit_coupling_eV": 2.65, "spin_orbit_coupling_included": true, "bare_ionisation_energy_eV": 7.09, "bare_electron_affinity_eV": 3.51}, "fit": "1 cell of SrSnO₃(010) on 2 of Bi₂OS₂(001), with [100] along [110], in 31.2 Å² and 90 atoms; the film is strained by −2.3% and −2.3% in the plane and +2.0% along its normal", "values": {"valence_offset_eV": -1.88, "conduction_offset_eV": 1.03, "work_of_separation_J_per_m2": 1.32, "shortest_distance_across_A": 2.63, "interface_dipole_eV": -0.22, "alignment": "straddling (type I), with the lower conduction edge in Bi₂OS₂ and the higher valence edge in Bi₂OS₂"}, "standard_errors": {}, "definitions": {"valence_offset_eV": "The film's valence edge less the substrate's.", "conduction_offset_eV": "The film's conduction edge less the substrate's.", "work_of_separation_J_per_m2": "The energy to part the interface into two relaxed slabs, with the film still strained.", "shortest_distance_across_A": "The shortest distance between an atom of the substrate and one of the film.", "interface_dipole_eV": "How far joining raises the film's levels against the substrate's, from where a common vacuum level puts them."}, "search": ["the learned potential PET-MAD, with D3's dispersion, relaxed 32 placings of 2 pairs of endings, and has a work of separation of 1.29 J/m² for this one", "Bi₂OS₂ ends, before relaxing and in one cell of its face, in S, Bi at 0.4 Å, S at 2.9 Å", "SrSnO₃ ends, before relaxing and in one cell of its face, in Sn₂O₂, O₂ at 0.6 Å, Sr₂O₂ at 2.3 Å"], "other_endings": ["in the same DFT with SrSnO₃ ending in Sr₂O₂, Sn₂O₂ at 1.9 Å, O₂ at 2.3 Å, which ranks 0.48 J/m² behind: valence offset −1.50 eV, conduction offset +1.41 eV, dipole −1.79 eV and work of separation 0.85 J/m², with a bare ionisation energy of 5.14 eV for SrSnO₃ and O–Bi nearest across (its joined cell's furthest atom, of S, moved 0.23 Å)"], "bonding": "shortest distance across 2.63 Å (Sn–S, the film's atom first); contacts within 1.17 times their covalent radii and 0.7 Å of both atoms' shortest: Sn–S 6.4 per nm² at 2.63 Å", "structure": {"cell_A": [[3.951, 3.951, 0.0], [-3.951, 3.951, 0.0], [0.0, 0.0, 60.48]], "symbols": "S Bi S Bi O O Bi S Bi S S Bi S Bi O O Bi S Bi S S Bi S Bi O O Bi S Bi S S Bi S Bi O O Bi S Bi S Sr Sr O O O O Sn Sn O O Sr Sr O O O O Sn Sn O O Sr Sr O O O O Sn Sn O O Sr Sr O O O O Sn Sn O O Sr Sr O O O O Sn Sn O O", "substrate_atoms": 40, "positions_from_the_learned_potential_A": [[0.0, 1.98, 7.5], [-1.98, 3.95, 7.84], [-1.97, 3.95, 10.33], [0.0, 1.98, 11.66], [0.0, 0.0, 12.92], [1.98, 1.98, 12.92], [-1.98, 3.95, 14.17], [0.0, 1.98, 15.53], [0.0, 1.98, 18.03], [-1.98, 3.95, 18.39], [0.0, 1.98, 21.37], [-1.98, 3.95, 21.73], [-1.98, 3.95, 24.23], [0.0, 1.98, 25.58], [0.0, 0.0, 26.84], [1.98, 1.98, 26.84], [-1.98, 3.95, 28.09], [0.03, 1.95, 29.42], [0.06, 1.95, 31.96], [-1.86, 3.92, 31.85], [0.0, 5.93, 7.5], [1.97, 3.95, 7.84], [1.98, 3.95, 10.33], [0.0, 5.93, 11.66], [0.0, 3.95, 12.92], [1.98, 5.93, 12.92], [1.98, 3.95, 14.17], [0.0, 5.93, 15.53], [0.0, 5.93, 18.03], [1.98, 3.95, 18.39], [0.0, 5.93, 21.37], [1.98, 3.95, 21.73], [1.98, 3.95, 24.23], [0.0, 5.93, 25.58], [0.0, 3.95, 26.84], [1.98, 5.93, 26.84], [1.98, 3.95, 28.09], [-0.03, 5.95, 29.42], [-0.03, 5.99, 31.96], [1.95, 4.07, 31.85], [-0.1, 5.91, 52.85], [-0.01, 1.88, 52.85], [-2.04, 4.2, 52.98], [2.22, 3.89, 52.98], [1.59, 5.98, 51.1], [0.05, 3.57, 51.09], [-1.93, 3.99, 50.93], [2.01, 4.01, 50.93], [-1.51, 5.98, 50.7], [0.04, 0.47, 50.7], [0.14, 6.1, 48.84], [0.17, 2.12, 48.84], [-1.75, 3.74, 48.86], [1.77, 4.19, 48.86], [0.05, 0.38, 47.06], [-1.61, 5.98, 47.07], [2.02, 4.0, 46.8], [-1.93, 4.0, 46.8], [0.05, 3.67, 46.54], [1.7, 5.98, 46.53], [-0.04, 5.85, 44.74], [-0.09, 1.94, 44.74], [-2.12, 4.28, 44.74], [2.29, 3.8, 44.74], [1.7, 5.98, 42.95], [0.05, 3.67, 42.94], [-1.93, 4.0, 42.68], [2.02, 4.0, 42.68], [-1.6, 5.98, 42.41], [0.04, 0.38, 42.41], [0.13, 6.11, 40.62], [0.17, 2.11, 40.62], [-1.74, 3.72, 40.62], [1.75, 4.21, 40.62], [0.04, 0.4, 38.81], [-1.58, 5.98, 38.81], [2.02, 4.0, 38.57], [-1.93, 4.0, 38.57], [0.05, 3.66, 38.3], [1.68, 5.98, 38.29], [-0.04, 5.83, 36.5], [-0.09, 1.94, 36.5], [-2.12, 4.26, 36.51], [2.28, 3.8, 36.51], [1.68, 5.97, 34.68], [0.04, 3.66, 34.68], [-1.95, 4.0, 34.48], [2.02, 3.97, 34.48], [-1.5, 5.97, 34.21], [0.04, 0.48, 34.21]], "relaxed_positions_A": [[0.0, 1.98, 7.5], [-1.98, 3.95, 7.84], [-1.97, 3.95, 10.33], [0.0, 1.98, 11.66], [0.0, 0.0, 12.92], [1.98, 1.98, 12.92], [-1.98, 3.95, 14.17], [0.0, 1.98, 15.53], [0.0, 1.98, 18.03], [-1.98, 3.95, 18.39], [0.0, 1.98, 21.37], [-1.98, 3.95, 21.73], [-1.98, 3.95, 24.23], [0.0, 1.98, 25.58], [0.0, 0.0, 26.84], [1.98, 1.98, 26.84], [-1.98, 3.95, 28.09], [0.02, 1.95, 29.45], [0.05, 1.93, 31.96], [-1.88, 3.92, 31.91], [0.0, 5.93, 7.5], [1.97, 3.95, 7.84], [1.98, 3.95, 10.33], [0.0, 5.93, 11.66], [0.0, 3.95, 12.92], [1.98, 5.93, 12.92], [1.98, 3.95, 14.17], [0.0, 5.93, 15.53], [0.0, 5.93, 18.03], [1.98, 3.95, 18.39], [0.0, 5.93, 21.37], [1.98, 3.95, 21.73], [1.98, 3.95, 24.23], [0.0, 5.93, 25.58], [0.0, 3.95, 26.84], [1.98, 5.93, 26.84], [1.98, 3.95, 28.09], [-0.02, 5.95, 29.45], [-0.05, 5.98, 31.96], [1.95, 4.05, 31.91], [-0.11, 5.91, 52.91], [-0.02, 1.87, 52.91], [-2.04, 4.2, 53.04], [2.21, 3.88, 53.04], [1.58, 5.97, 51.17], [0.04, 3.56, 51.16], [-1.93, 3.99, 50.99], [2.01, 4.0, 50.99], [-1.52, 5.97, 50.76], [0.04, 0.46, 50.77], [0.14, 6.09, 48.91], [0.17, 2.11, 48.9], [-1.76, 3.74, 48.92], [1.77, 4.18, 48.92], [0.04, 0.37, 47.13], [-1.61, 5.97, 47.14], [2.02, 3.99, 46.86], [-1.93, 4.0, 46.86], [0.04, 3.67, 46.6], [1.7, 5.97, 46.59], [-0.04, 5.84, 44.81], [-0.09, 1.94, 44.81], [-2.13, 4.27, 44.8], [2.29, 3.79, 44.8], [1.69, 5.97, 43.02], [0.04, 3.67, 43.01], [-1.93, 3.99, 42.74], [2.02, 3.99, 42.74], [-1.61, 5.97, 42.47], [0.04, 0.37, 42.48], [0.13, 6.1, 40.68], [0.17, 2.1, 40.68], [-1.74, 3.72, 40.68], [1.75, 4.2, 40.68], [0.04, 0.39, 38.88], [-1.59, 5.97, 38.89], [2.02, 3.99, 38.63], [-1.93, 3.99, 38.63], [0.04, 3.65, 38.37], [1.67, 5.97, 38.37], [-0.04, 5.83, 36.55], [-0.09, 1.94, 36.55], [-2.13, 4.25, 36.58], [2.27, 3.8, 36.58], [1.7, 5.97, 34.75], [0.04, 3.67, 34.75], [-1.96, 4.0, 34.54], [2.02, 3.97, 34.54], [-1.49, 5.96, 34.3], [0.04, 0.49, 34.3]], "largest_force_eV_per_A": 0.019}, "notes_on_the_results": {"warnings": ["The comparison with measurements had no search of the whole zone, and took every spin–orbit shift from r²SCAN, so it doesn't test how the edges of Bi₂OS₂ are found here."]}, "run_times": ["structure search with the learned potential PET-MAD and D3 (90 atoms): 165 s on 16 vCPUs (AMD EPYC).", "r²SCAN+rVV10 potentials and edges of a bulk crystal in our DFT code, 2 runs (10 to 20 atoms): 5 to 15 s each on 16 vCPUs (AMD EPYC).", "HSE06 band edges of a bulk crystal in our DFT code (10 atoms): 9 s on 16 vCPUs (AMD EPYC).", "HSE06 band edges of a bulk crystal in our DFT code (20 atoms): 12 s on 60 vCPUs (AMD EPYC).", "r²SCAN+rVV10 relaxation of a slab in our DFT code, 5 runs (40 to 90 atoms): 26 to 473 s each on 16 vCPUs (AMD EPYC, Intel Xeon).", "r²SCAN+rVV10 single point of a slab in our DFT code, 5 runs (40 to 90 atoms): 19 to 244 s each on 16 vCPUs (AMD EPYC, Intel Xeon).", "HSE06 band edges of Bi₂OS₂, at listed points and over the zone, in our DFT code (10 atoms): 23 s on 16 vCPUs (Intel Xeon).", "HSE06 band edges of Bi₂OS₂ over the zone, without and with spin–orbit coupling, each started from r²SCAN, in our DFT code (10 atoms): 63 s on 16 vCPUs (Intel Xeon).", "HSE06 band edges of SrSnO₃, at listed points and over the zone, in our DFT code (20 atoms): 17 s on 16 vCPUs (AMD EPYC)."]}